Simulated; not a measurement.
{"series": "Ordered monolayers: R–NH₂ → RNH₂*; bare Cu(111); 3.64 molecules per nm²", "what_changes": "the tail", "about": "These values are gathered from the members' own records, and the series may have further members that aren't given here. A pair of members is compared in the methods that have both. The methods disagree on it if two put it in opposite orders, each by more than any stated margin, and it's otherwise too close to tell if one is within that margin. Signs are counted likewise. A percentage is null where the mean size is within the margin. Agreement between methods doesn't show that they're right.", "quantities": [{"quantity": "the energy of the equation, per molecule, in eV", "methods_and_checks": ["Plane-wave PAW DFT in VASP 6.6.1, at 0 K with no vibrations. rev-vdW-DF2 relaxed the structures, and r²SCAN+rVV10, optB88-vdW and BEEF-vdW are single points on those. These calculations missed our marks against measured monolayers, as their changes of work function are off by 69 to 87%, mostly too negative, and their energies are unchecked. A second, harder search of 55 random layers found a packing over 0.1 eV lower for 3 of them, by up to 0.3 eV (16%). It moved their changes of work function, which depend strongly on the packing, by about 0.14 eV (12%) on average, and by up to 1.6 eV."], "members": [{"member": "R = butyl", "rev-vdW-DF2": -0.87, "r²SCAN+rVV10": -1.04, "optB88-vdW": -1.01, "BEEF-vdW": -0.45}, {"member": "R = phenyl", "rev-vdW-DF2": -0.86, "r²SCAN+rVV10": -1.02, "optB88-vdW": -1.01, "BEEF-vdW": -0.5}, {"member": "R = octyl", "rev-vdW-DF2": -1.22, "r²SCAN+rVV10": -1.4, "optB88-vdW": -1.5, "BEEF-vdW": -0.69}, {"member": "R = 1H,1H,2H,2H-perfluorodecyl", "rev-vdW-DF2": -1.27, "r²SCAN+rVV10": -1.62, "optB88-vdW": -1.77, "BEEF-vdW": -1.17}, {"member": "R = octadecyl", "rev-vdW-DF2": -2.05, "r²SCAN+rVV10": -2.28, "optB88-vdW": -2.69, "BEEF-vdW": -1.23}], "agreement": {"margin": 0.1, "all methods": {"on_each_member's_sign": {"agree": 5, "disagree": 0}, "on_each_pair's_order": {"agree": 7, "disagree": 0, "too_close_to_tell": 3}}, "r²SCAN+rVV10 against rev-vdW-DF2": {"on_each_member's_sign": {"agree": 5, "disagree": 0}, "on_each_pair's_order": {"agree": 8, "disagree": 0, "too_close_to_tell": 2}, "mean_difference": -0.218, "mean_absolute_difference_as_percent_of_the_mean_size": 17.4, "mean_absolute_difference_in_changes_between_members_as_percent_of_their_mean_size": 15.8}, "optB88-vdW against rev-vdW-DF2": {"on_each_member's_sign": {"agree": 5, "disagree": 0}, "on_each_pair's_order": {"agree": 8, "disagree": 0, "too_close_to_tell": 2}, "mean_difference": -0.342, "mean_absolute_difference_as_percent_of_the_mean_size": 27.3, "mean_absolute_difference_in_changes_between_members_as_percent_of_their_mean_size": 48.6}, "BEEF-vdW against rev-vdW-DF2": {"on_each_member's_sign": {"agree": 5, "disagree": 0}, "on_each_pair's_order": {"agree": 7, "disagree": 0, "too_close_to_tell": 3}, "mean_difference": 0.446, "mean_absolute_difference_as_percent_of_the_mean_size": 35.6, "mean_absolute_difference_in_changes_between_members_as_percent_of_their_mean_size": 57.9}}}, {"quantity": "the change of work function, in eV", "methods_and_checks": ["Plane-wave PAW DFT in VASP 6.6.1, at 0 K with no vibrations. rev-vdW-DF2 relaxed the structures, and r²SCAN+rVV10, optB88-vdW and BEEF-vdW are single points on those. These calculations missed our marks against measured monolayers, as their changes of work function are off by 69 to 87%, mostly too negative, and their energies are unchecked. A second, harder search of 55 random layers found a packing over 0.1 eV lower for 3 of them, by up to 0.3 eV (16%). It moved their changes of work function, which depend strongly on the packing, by about 0.14 eV (12%) on average, and by up to 1.6 eV."], "members": [{"member": "R = butyl", "rev-vdW-DF2": -2.41, "r²SCAN+rVV10": -2.49, "optB88-vdW": -2.37, "BEEF-vdW": -2.35}, {"member": "R = phenyl", "rev-vdW-DF2": -1.77, "r²SCAN+rVV10": -1.83, "optB88-vdW": -1.72, "BEEF-vdW": -1.67}, {"member": "R = octyl", "rev-vdW-DF2": -2.41, "r²SCAN+rVV10": -2.49, "optB88-vdW": -2.4, "BEEF-vdW": -2.36}, {"member": "R = 1H,1H,2H,2H-perfluorodecyl", "rev-vdW-DF2": -1.36, "r²SCAN+rVV10": -1.44, "optB88-vdW": -1.34, "BEEF-vdW": -1.25}, {"member": "R = octadecyl", "rev-vdW-DF2": -2.4, "r²SCAN+rVV10": -2.49, "optB88-vdW": -2.33, "BEEF-vdW": -2.36}], "agreement": {"margin": 0.3, "all methods": {"on_each_member's_sign": {"agree": 5, "disagree": 0}, "on_each_pair's_order": {"agree": 7, "disagree": 0, "too_close_to_tell": 3}}, "r²SCAN+rVV10 against rev-vdW-DF2": {"on_each_member's_sign": {"agree": 5, "disagree": 0}, "on_each_pair's_order": {"agree": 7, "disagree": 0, "too_close_to_tell": 3}, "mean_difference": -0.078, "mean_absolute_difference_as_percent_of_the_mean_size": 3.8, "mean_absolute_difference_in_changes_between_members_as_percent_of_their_mean_size": 2.2}, "optB88-vdW against rev-vdW-DF2": {"on_each_member's_sign": {"agree": 5, "disagree": 0}, "on_each_pair's_order": {"agree": 7, "disagree": 0, "too_close_to_tell": 3}, "mean_difference": 0.038, "mean_absolute_difference_as_percent_of_the_mean_size": 1.8, "mean_absolute_difference_in_changes_between_members_as_percent_of_their_mean_size": 5.5}, "BEEF-vdW against rev-vdW-DF2": {"on_each_member's_sign": {"agree": 5, "disagree": 0}, "on_each_pair's_order": {"agree": 7, "disagree": 0, "too_close_to_tell": 3}, "mean_difference": 0.072, "mean_absolute_difference_as_percent_of_the_mean_size": 3.5, "mean_absolute_difference_in_changes_between_members_as_percent_of_their_mean_size": 6.9}}}]}